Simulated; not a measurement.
{"series": "Ni clusters on Ta(110)", "what_changes": "the number of atoms", "about": "These values are gathered from the members' own records, and the series may have further members that aren't given here. A pair of members is compared in the methods that have both. The methods disagree on it if two put it in opposite orders, each by more than any stated margin, and it's otherwise too close to tell if one is within that margin. Signs are counted likewise. A percentage is null where the mean size is within the margin. Agreement between methods doesn't show that they're right.", "quantities": [{"quantity": "binding of the last atom, against a lone adatom, in eV", "methods_and_checks": ["Slab DFT in our DFT code, on the lowest flat and heaped clusters that a search with learned potentials and DFT found. Each semilocal method relaxed those, and any hybrid's or VASP's values are single points. A positive binding is a gain. One that breaks or much stretches a bond of the slab counts as reacted, and is used only where no other was found, or where most clusters react. A cluster is heaped if an atom sits on top of others, or stands over 1.2 Å above one and clearly further from the slab, so an upright one counts. Any other is called flat, and can be tilted, puckered or even three-dimensional. Either may be a saddle. This method missed our own marks against measurements. In r²SCAN+rVV10, dimers' binding on metals had a median error of 47% (0.09 eV; always guessing the measured median gives 34%), too strong in 6 of 14, with the right sign in 10 of 11 changes over 0.1 eV. Lone atoms' binding, nearly all on metals, had a median error of 26% (0.53 eV; always guessing the measured median gives 15%), too strong in 21 of 26, with the right sign in 48 of 62 changes over 0.1 eV. Whether the flat cluster of six is the lower gave the observed wetting in 50 of 59 pairs, and wrongly said 'wets' in 9 and 'does not wet' in 0, while guessing that metals alone are wetted gets 50. No nitride, silica or passivated face was among these. The search can miss a form's lowest cluster, and the slab, its mesh or a sheet's cell can be too small. A search of twice the effort from another seed, on 25 random pairs whose surface mostly stays intact, ended over 0.1 eV lower for 8 of 129 structures and as much higher for 1 (by at most 1.2 eV, or 11% of that one's binding against free atoms). It found 6 forms that the first hadn't, and missed 3. With a denser mesh (and a metal one layer thicker) or a wider sheet, the binding per atom of 12 clusters of four against free atoms moved by at most 0.09 eV (2%). Heaped less flat moved by at most 0.11 eV (10% of its mean size), but for one case whose new search missed the lowest heap, by 2.0 eV."], "members": [{"member": "2 atoms", "r²SCAN+rVV10": 0.07, "RPBE": 0.02}, {"member": "3 atoms", "r²SCAN+rVV10": 0.13, "RPBE": 0.08}, {"member": "4 atoms", "r²SCAN+rVV10": 0.11, "RPBE": 0.07}, {"member": "5 atoms", "r²SCAN+rVV10": 0.09, "RPBE": 0.05}, {"member": "6 atoms", "r²SCAN+rVV10": 0.14, "RPBE": -0.09}], "agreement": {"margin": 0.05, "RPBE against r²SCAN+rVV10": {"on_each_member's_sign": {"agree": 2, "disagree": 1, "too_close_to_tell": 2}, "on_each_pair's_order": {"agree": 1, "disagree": 1, "too_close_to_tell": 8}, "mean_difference": -0.082, "mean_absolute_difference_as_percent_of_the_mean_size": 75.9, "mean_absolute_difference_in_changes_between_members_as_percent_of_their_mean_size": null}}}, {"quantity": "energy per atom over the bulk metal, in eV", "methods_and_checks": ["Slab DFT in our DFT code, on the lowest flat and heaped clusters that a search with learned potentials and DFT found. Each semilocal method relaxed those, and any hybrid's or VASP's values are single points. A positive binding is a gain. One that breaks or much stretches a bond of the slab counts as reacted, and is used only where no other was found, or where most clusters react. A cluster is heaped if an atom sits on top of others, or stands over 1.2 Å above one and clearly further from the slab, so an upright one counts. Any other is called flat, and can be tilted, puckered or even three-dimensional. Either may be a saddle. This method missed our own marks against measurements. In r²SCAN+rVV10, dimers' binding on metals had a median error of 47% (0.09 eV; always guessing the measured median gives 34%), too strong in 6 of 14, with the right sign in 10 of 11 changes over 0.1 eV. Lone atoms' binding, nearly all on metals, had a median error of 26% (0.53 eV; always guessing the measured median gives 15%), too strong in 21 of 26, with the right sign in 48 of 62 changes over 0.1 eV. Whether the flat cluster of six is the lower gave the observed wetting in 50 of 59 pairs, and wrongly said 'wets' in 9 and 'does not wet' in 0, while guessing that metals alone are wetted gets 50. No nitride, silica or passivated face was among these. The search can miss a form's lowest cluster, and the slab, its mesh or a sheet's cell can be too small. A search of twice the effort from another seed, on 25 random pairs whose surface mostly stays intact, ended over 0.1 eV lower for 8 of 129 structures and as much higher for 1 (by at most 1.2 eV, or 11% of that one's binding against free atoms). It found 6 forms that the first hadn't, and missed 3. With a denser mesh (and a metal one layer thicker) or a wider sheet, the binding per atom of 12 clusters of four against free atoms moved by at most 0.09 eV (2%). Heaped less flat moved by at most 0.11 eV (10% of its mean size), but for one case whose new search missed the lowest heap, by 2.0 eV."], "members": [{"member": "2 atoms", "r²SCAN+rVV10": -0.14, "RPBE": -0.42}, {"member": "3 atoms", "r²SCAN+rVV10": -0.18, "RPBE": -0.44}, {"member": "4 atoms", "r²SCAN+rVV10": -0.19, "RPBE": -0.45}, {"member": "5 atoms", "r²SCAN+rVV10": -0.19, "RPBE": -0.45}, {"member": "6 atoms", "r²SCAN+rVV10": -0.2, "RPBE": -0.43}], "agreement": {"margin": 0.04, "RPBE against r²SCAN+rVV10": {"on_each_member's_sign": {"agree": 5, "disagree": 0}, "on_each_pair's_order": {"agree": 0, "disagree": 0, "too_close_to_tell": 10}, "mean_difference": -0.258, "mean_absolute_difference_as_percent_of_the_mean_size": 143.3, "mean_absolute_difference_in_changes_between_members_as_percent_of_their_mean_size": null}}}, {"quantity": "heaped less flat, for the whole cluster (positive if flat is lower), in eV", "methods_and_checks": ["Slab DFT in our DFT code, on the lowest flat and heaped clusters that a search with learned potentials and DFT found. Each semilocal method relaxed those, and any hybrid's or VASP's values are single points. A positive binding is a gain. One that breaks or much stretches a bond of the slab counts as reacted, and is used only where no other was found, or where most clusters react. A cluster is heaped if an atom sits on top of others, or stands over 1.2 Å above one and clearly further from the slab, so an upright one counts. Any other is called flat, and can be tilted, puckered or even three-dimensional. Either may be a saddle. This method missed our own marks against measurements. In r²SCAN+rVV10, dimers' binding on metals had a median error of 47% (0.09 eV; always guessing the measured median gives 34%), too strong in 6 of 14, with the right sign in 10 of 11 changes over 0.1 eV. Lone atoms' binding, nearly all on metals, had a median error of 26% (0.53 eV; always guessing the measured median gives 15%), too strong in 21 of 26, with the right sign in 48 of 62 changes over 0.1 eV. Whether the flat cluster of six is the lower gave the observed wetting in 50 of 59 pairs, and wrongly said 'wets' in 9 and 'does not wet' in 0, while guessing that metals alone are wetted gets 50. No nitride, silica or passivated face was among these. The search can miss a form's lowest cluster, and the slab, its mesh or a sheet's cell can be too small. A search of twice the effort from another seed, on 25 random pairs whose surface mostly stays intact, ended over 0.1 eV lower for 8 of 129 structures and as much higher for 1 (by at most 1.2 eV, or 11% of that one's binding against free atoms). It found 6 forms that the first hadn't, and missed 3. With a denser mesh (and a metal one layer thicker) or a wider sheet, the binding per atom of 12 clusters of four against free atoms moved by at most 0.09 eV (2%). Heaped less flat moved by at most 0.11 eV (10% of its mean size), but for one case whose new search missed the lowest heap, by 2.0 eV."], "members": [{"member": "5 atoms", "r²SCAN+rVV10": 1.6, "RPBE": 1.67}, {"member": "6 atoms", "r²SCAN+rVV10": 1.63, "RPBE": 1.56}], "agreement": {"margin": 0.05, "RPBE against r²SCAN+rVV10": {"on_each_member's_sign": {"agree": 2, "disagree": 0}, "on_each_pair's_order": {"agree": 0, "disagree": 0, "too_close_to_tell": 1}, "mean_difference": 0.0, "mean_absolute_difference_as_percent_of_the_mean_size": 4.3, "mean_absolute_difference_in_changes_between_members_as_percent_of_their_mean_size": null}}}]}